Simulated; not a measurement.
{"material": "I-42d MgGeP₂(001) on R3m BaTiO₃(11-20)", "family": "junctions of semiconductors and insulators", "design": {"substrate": "BaTiO3 R3m", "film": "MgGeP2", "fit": 1}, "method": "One abrupt interface between two stoichiometric slabs in vacuum, at 0 K, with the film strained to the substrate. Indices are on the axes of each space group's standard setting. Each crystal was relaxed beforehand in r²SCAN+rVV10 in VASP. The learned potential PET-MAD ranked its faces and endings, and with D3 chose the arrangement, and but for magnetic metals and some other magnets set the film's thinning and inner displacements and each slab's far face, which DFT holds as they are. r²SCAN+rVV10 in our DFT code (PAW, 480 eV, dipole correction) relaxed up to 6 Å on each side of the interface, and the same atoms of each slab alone, for up to three pairs of endings. The values are those of the pair with the highest work of separation less the cost of its two cuts, which is the potential's less what the bare slabs gain in DFT. That pair's bare film is then compared, by its shape, with a table, made once beforehand, of the substrates that this library's calculations relaxed for the same cut of its face. Here the most like of them lies clearly above the lowest in a cell that tiles this one, of those with no more paired anions. So the film is also started from that lowest slab, strained to fit, and relaxed and run in the same way as the search's. It ends 0.14 J/m² lower, so the work of separation, the film's bare levels and the dipole are that film's. The field that carries the film's band edges to the interface in the joined cell is still fitted with the search's own film. Band edges are those of the unstrained bulk crystals in HSE06, plus any spin–orbit shift, lined up by the atoms' potentials in each slab's middle, and followed to the interface along any field there. The spin–orbit shifts of BaTiO₃ and MgGeP₂ are from r²SCAN in VASP.", "check_against_measurements": {"summary": "The valence offsets were compared with published measurements on 103 pairs, whatever face was measured, and the conduction offsets on 40, many of them derived from measured gaps. They were 0.91 and 0.93 eV off (root mean square). Half of the valence offsets were within 0.38 eV, but 19 missed by over 1 eV, and the worst by 3.9 eV. Sorted afterwards, those with a face that is said to be made neutral by a partly filled plane, or with a warning of a field, did no better than predicting no change, and those with a gap of over 6 eV were about 1.2 eV off. The work and the dipole are unchecked. About a fifth of the library was added after this comparison: most of its magnets, ordered alloys and semimetals, every crystal of over 24 atoms, and those with Pr, Nd or a noble gas.", "properties": {"valence offset": {"bar": "missed, with a mean error in a change of 0.92 eV, against a bar of 0.35 and 1.76 for predicting no change", "least_change_taken_as_resolved": "0.95 eV"}, "conduction offset": {"bar": "missed, with a mean error in a change of 0.70 eV, against a bar of 0.35 and 1.42 for predicting no change", "least_change_taken_as_resolved": "0.95 eV"}}}, "known_limit": "Our DFT code often warns that a k-mesh, which is shifted off Γ, lacks the crystal's symmetry. For 107 bulk crystals with that warning, the HSE06 gaps were within 0.1 eV of VASP's. Its effect on the slabs is untested.", "warnings": ["Nothing tests how far the two crystals would react in time, or whether this interface could be grown. Other faces, endings or oxygen contents can give very different values."], "caution": "Some of these results are doubtful; see the notes after them.", "substrate": {"formula": "BaTiO3", "space_group": "R3m", "lattice_lengths_A": [5.654, 5.654, 6.944], "face": "(11-20)", "cells_in_the_ending": 1, "outer_planes_before_relaxing": "O, BaTiO at 1.4 Å, O₂ at 2.8 Å (the cut goes through a plane of O₂, and leaves it partly filled, with O)", "on_the_relaxed_bare_face": "each element's outermost atom lies at a depth of 0.0 Å for O, 1.0 Å for Ba and 1.2 Å for Ti", "hse06_gap_eV": 3.67, "r2scan_rvv10_gap_without_spin_orbit_coupling_eV": 2.6, "spin_orbit_coupling_included": true, "bare_ionisation_energy_eV": 7.01, "bare_electron_affinity_eV": 3.35}, "film": {"formula": "MgGeP2", "space_group": "I-42d", "lattice_lengths_A": [5.746, 5.746, 10.588], "face": "(001)", "cells_in_the_ending": 1, "outer_planes_before_relaxing": "P, MgGe at 1.3 Å, P₂ at 2.6 Å (the cut goes through a plane of P₂, and leaves it partly filled, with P)", "on_the_relaxed_bare_face": "each element's outermost atom lies at a depth of 0.0 Å for P, 0.8 Å for Ge and 1.1 Å for Mg", "note": "The lattice lengths are the unstrained crystal's, and the bare levels the strained film's.", "hse06_gap_eV": 2.09, "r2scan_rvv10_gap_without_spin_orbit_coupling_eV": 1.67, "spin_orbit_coupling_included": true, "bare_ionisation_energy_eV": 5.71, "bare_electron_affinity_eV": 3.62}, "fit": "2 cells of MgGeP₂(001) on 3 of BaTiO₃(11-20), with [010] along [1-102], in 68.0 Å² and 161 atoms; the film is strained by +4.5% and −1.4% in the plane and −1.9% along its normal", "values": {"valence_offset_eV": 2.72, "conduction_offset_eV": 1.14, "work_of_separation_J_per_m2": null, "shortest_distance_across_A": 1.8, "interface_dipole_eV": 1.41, "alignment": "staggered (type II), with the lower conduction edge in BaTiO₃ and the higher valence edge in MgGeP₂"}, "standard_errors": {}, "definitions": {"valence_offset_eV": "The film's valence edge less the substrate's.", "conduction_offset_eV": "The film's conduction edge less the substrate's.", "work_of_separation_J_per_m2": "The energy to part the interface into two relaxed slabs, with the film still strained.", "shortest_distance_across_A": "The shortest distance between an atom of the substrate and one of the film.", "interface_dipole_eV": "How far joining raises the film's levels against the substrate's, from where a common vacuum level puts them."}, "search": ["BaTiO₃ ends, before relaxing and in one cell of its face, in O, BaTiO at 1.4 Å, O₂ at 2.8 Å (the cut goes through a plane of O₂, and leaves it partly filled, with O)", "MgGeP₂ ends, before relaxing and in one cell of its face, in P, MgGe at 1.3 Å, P₂ at 2.6 Å (the cut goes through a plane of P₂, and leaves it partly filled, with P)"], "other_endings": [], "bonding": "shortest distance across 1.80 Å (P–O, the film's atom first); contacts within 1.17 times their covalent radii and 0.7 Å of both atoms' shortest: P–O 1.5 per nm² at 1.80 Å, Mg–O 2.9 per nm² at 1.95–2.06 Å, Ge–O 1.5 per nm² at 1.97 Å, P–Ba 1.5 per nm² at 3.30 Å, Ge–Ba 1.5 per nm² at 3.34 Å", "structure": {"cell_A": [[0.015, 5.664, 0.0], [-12.005, 0.0, 0.0], [0.0, 0.0, 51.84]], "symbols": "O Ba Ti O O O Ba Ti O O O Ba Ti O O O Ba Ti O O O Ba Ti O O O Ba Ti O O O Ba Ti O O O Ba Ti O O O Ba Ti O O O Ba Ti O O O Ba Ti O O O Ba Ti O O O Ba Ti O O O Ba Ti O O O Ba Ti O O O Ba Ti O O O Ba Ti O O O Ba Ti O O O Ba Ti O O O Ba Ti O O O Ba Ti O O P Mg Ge P P Mg Ge P P Mg Ge P P Mg Ge P P Mg Ge P P Mg Ge P P Mg Ge P P Mg Ge P P Mg Ge P P Mg Ge P P Mg Ge P P Mg Ge P P Mg Ge P P Mg Ge P", "substrate_atoms": 105, "positions_from_the_learned_potential_A": [[-6.03, 4.23, 6.75], [-4.01, 5.64, 7.79], [-6.0, 3.03, 8.01], [-4.04, 2.67, 7.93], [-6.03, 4.16, 9.42], [-6.05, 1.24, 9.27], [-4.0, 2.82, 10.78], [-5.95, 0.08, 10.73], [-4.06, 5.61, 10.73], [-6.04, 1.34, 12.15], [-6.03, 4.17, 12.18], [-3.99, 5.66, 13.58], [-5.96, 2.89, 13.58], [-4.06, 2.77, 13.58], [-6.03, 4.17, 14.98], [-6.04, 1.34, 15.01], [-4.0, 2.83, 16.41], [-5.96, 0.05, 16.41], [-4.05, 5.6, 16.41], [-6.04, 1.34, 17.8], [-6.03, 4.17, 17.84], [-3.99, 5.66, 19.23], [-5.96, 2.89, 19.23], [-4.06, 2.77, 19.23], [-6.03, 4.17, 20.68], [-6.03, 1.34, 20.72], [-3.98, 2.79, 21.99], [-5.94, 5.66, 22.05], [-4.09, 5.58, 22.12], [-6.08, 1.27, 23.56], [-6.08, 4.22, 23.57], [-3.95, 5.57, 25.04], [-5.89, 2.76, 24.7], [-4.07, 2.7, 24.71], [-5.95, 3.71, 26.47], [-2.03, 4.23, 6.75], [-0.0, 5.64, 7.79], [-2.0, 3.03, 8.01], [-0.04, 2.67, 7.93], [-2.03, 4.16, 9.42], [-2.04, 1.24, 9.27], [0.0, 2.82, 10.78], [-1.94, 0.08, 10.73], [-0.06, 5.61, 10.73], [-2.04, 1.34, 12.15], [-2.03, 4.17, 12.18], [0.01, 5.66, 13.58], [-1.95, 2.89, 13.58], [-0.06, 2.77, 13.58], [-2.03, 4.17, 14.98], [-2.04, 1.34, 15.01], [0.0, 2.83, 16.41], [-1.96, 0.05, 16.41], [-0.05, 5.6, 16.41], [-2.04, 1.34, 17.8], [-2.03, 4.17, 17.84], [0.01, 5.66, 19.23], [-1.95, 2.89, 19.23], [-0.06, 2.77, 19.23], [-2.04, 4.17, 20.65], [-2.05, 1.34, 20.72], [-11.98, 2.8, 22.0], [-1.93, 0.02, 22.07], [-0.08, 5.6, 22.1], [-2.08, 1.22, 23.57], [-2.04, 4.17, 23.46], [-0.04, 5.59, 25.1], [-1.91, 2.85, 24.7], [-0.06, 2.65, 24.74], [-2.03, 3.83, 26.26], [-10.03, 4.23, 6.75], [-8.01, 5.64, 7.79], [-10.0, 3.03, 8.01], [-8.04, 2.67, 7.93], [-10.03, 4.16, 9.42], [-10.05, 1.24, 9.27], [-8.0, 2.82, 10.78], [-9.95, 0.08, 10.73], [-8.06, 5.61, 10.73], [-10.04, 1.34, 12.15], [-10.04, 4.17, 12.18], [-7.99, 5.66, 13.58], [-9.96, 2.89, 13.58], [-8.06, 2.77, 13.58], [-10.04, 4.17, 14.98], [-10.04, 1.34, 15.01], [-8.0, 2.83, 16.41], [-9.97, 0.05, 16.41], [-8.06, 5.6, 16.41], [-10.04, 1.34, 17.8], [-10.04, 4.17, 17.84], [-7.99, 5.66, 19.23], [-9.96, 2.89, 19.23], [-8.06, 2.77, 19.23], [-10.03, 4.16, 20.63], [-10.04, 1.34, 20.74], [-8.0, 2.8, 22.04], [-9.93, 0.04, 22.11], [-8.06, 5.59, 22.1], [-10.05, 1.2, 23.61], [-10.04, 4.13, 23.42], [-7.98, 5.56, 25.13], [-9.96, 2.93, 24.77], [-8.14, 2.69, 24.84], [-10.13, 4.11, 26.16], [-3.77, 2.71, 45.09], [-1.83, 1.93, 43.75], [-10.22, 4.04, 43.45], [-0.1, 3.21, 42.38], [-3.01, 0.04, 42.38], [-10.6, 1.57, 41.07], [-1.54, 4.46, 41.01], [-0.26, 0.19, 39.72], [-2.87, 3.0, 39.77], [-10.56, 4.44, 38.46], [-1.56, 1.61, 38.43], [-3.07, 0.36, 37.15], [-0.05, 2.86, 37.15], [-1.56, 4.44, 35.83], [-10.57, 1.61, 35.85], [-3.27, 3.03, 34.55], [-11.87, 0.19, 34.55], [-1.56, 1.61, 33.27], [-10.56, 4.44, 33.24], [-0.1, 3.21, 31.9], [-3.05, 0.05, 31.94], [-10.58, 1.6, 30.62], [-1.57, 4.5, 30.55], [-11.94, 5.65, 29.24], [-3.05, 3.17, 29.29], [-10.56, 3.9, 28.04], [-2.19, 2.21, 27.39], [-11.97, 1.68, 27.89], [-9.77, 2.71, 45.09], [-7.83, 1.93, 43.75], [-4.22, 4.04, 43.45], [-6.1, 3.21, 42.38], [-9.01, 0.04, 42.38], [-4.6, 1.57, 41.07], [-7.54, 4.46, 41.01], [-6.26, 0.19, 39.72], [-8.88, 3.0, 39.77], [-4.56, 4.44, 38.46], [-7.56, 1.61, 38.43], [-9.07, 0.36, 37.15], [-6.06, 2.86, 37.15], [-7.56, 4.44, 35.83], [-4.56, 1.61, 35.85], [-9.27, 3.03, 34.55], [-5.86, 0.19, 34.55], [-7.57, 1.61, 33.27], [-4.55, 4.44, 33.24], [-6.03, 3.15, 32.01], [-9.07, 0.04, 32.01], [-4.55, 1.59, 30.63], [-7.55, 4.41, 30.79], [-6.37, 0.23, 29.51], [-8.8, 2.99, 29.5], [-5.17, 4.12, 28.31], [-7.97, 1.31, 28.15], [-5.94, 2.04, 27.12]], "relaxed_positions_A": [[-6.03, 4.23, 6.75], [-4.01, 5.64, 7.79], [-6.0, 3.03, 8.01], [-4.04, 2.67, 7.93], [-6.03, 4.16, 9.42], [-6.05, 1.24, 9.27], [-4.0, 2.82, 10.78], [-5.95, 0.08, 10.73], [-4.06, 5.61, 10.73], [-6.04, 1.34, 12.15], [-6.03, 4.17, 12.18], [-3.99, 5.66, 13.58], [-5.96, 2.89, 13.58], [-4.06, 2.77, 13.58], [-6.03, 4.17, 14.98], [-6.04, 1.34, 15.01], [-4.0, 2.83, 16.41], [-5.96, 0.05, 16.41], [-4.05, 5.6, 16.41], [-6.04, 1.34, 17.8], [-6.03, 4.17, 17.84], [-3.99, 5.66, 19.23], [-5.96, 2.89, 19.23], [-4.06, 2.77, 19.23], [-6.04, 4.18, 20.66], [-6.04, 1.35, 20.71], [-4.0, 2.79, 22.0], [-5.94, 5.66, 22.05], [-4.09, 5.59, 22.1], [-6.07, 1.28, 23.54], [-6.08, 4.23, 23.54], [-3.96, 5.59, 25.04], [-5.92, 2.77, 24.7], [-4.07, 2.73, 24.69], [-5.96, 3.7, 26.47], [-2.03, 4.23, 6.75], [-0.0, 5.64, 7.79], [-2.0, 3.03, 8.01], [-0.04, 2.67, 7.93], [-2.03, 4.16, 9.42], [-2.04, 1.24, 9.27], [0.0, 2.82, 10.78], [-1.94, 0.08, 10.73], [-0.06, 5.61, 10.73], [-2.04, 1.34, 12.15], [-2.03, 4.17, 12.18], [0.01, 5.66, 13.58], [-1.95, 2.89, 13.58], [-0.06, 2.77, 13.58], [-2.03, 4.17, 14.98], [-2.04, 1.34, 15.01], [0.0, 2.83, 16.41], [-1.96, 0.05, 16.41], [-0.05, 5.6, 16.41], [-2.04, 1.34, 17.8], [-2.03, 4.17, 17.84], [0.01, 5.66, 19.23], [-1.95, 2.89, 19.23], [-0.06, 2.77, 19.23], [-2.03, 4.18, 20.64], [-2.05, 1.35, 20.7], [-11.99, 2.8, 22.01], [-1.94, 0.02, 22.06], [-0.07, 5.6, 22.08], [-2.09, 1.22, 23.54], [-2.05, 4.17, 23.44], [-0.05, 5.59, 25.09], [-1.93, 2.85, 24.7], [-0.07, 2.66, 24.71], [-1.99, 3.88, 26.25], [-10.03, 4.23, 6.75], [-8.01, 5.64, 7.79], [-10.0, 3.03, 8.01], [-8.04, 2.67, 7.93], [-10.03, 4.16, 9.42], [-10.05, 1.24, 9.27], [-8.0, 2.82, 10.78], [-9.95, 0.08, 10.73], [-8.06, 5.61, 10.73], [-10.04, 1.34, 12.15], [-10.04, 4.17, 12.18], [-7.99, 5.66, 13.58], [-9.96, 2.89, 13.58], [-8.06, 2.77, 13.58], [-10.04, 4.17, 14.98], [-10.04, 1.34, 15.01], [-8.0, 2.83, 16.41], [-9.97, 0.05, 16.41], [-8.06, 5.6, 16.41], [-10.04, 1.34, 17.8], [-10.04, 4.17, 17.84], [-7.99, 5.66, 19.23], [-9.96, 2.89, 19.23], [-8.06, 2.77, 19.23], [-10.04, 4.17, 20.62], [-10.04, 1.34, 20.72], [-8.0, 2.8, 22.04], [-9.94, 0.04, 22.1], [-8.07, 5.6, 22.08], [-10.05, 1.2, 23.61], [-10.04, 4.13, 23.41], [-7.98, 5.56, 25.11], [-9.97, 2.93, 24.77], [-8.12, 2.71, 24.82], [-10.14, 4.1, 26.15], [-3.74, 2.71, 45.1], [-1.8, 1.93, 43.76], [-10.19, 4.05, 43.46], [-0.07, 3.21, 42.39], [-2.98, 0.05, 42.39], [-10.57, 1.57, 41.08], [-1.51, 4.46, 41.02], [-0.23, 0.19, 39.72], [-2.84, 3.01, 39.78], [-10.53, 4.44, 38.47], [-1.53, 1.61, 38.44], [-3.04, 0.36, 37.16], [-0.02, 2.86, 37.15], [-1.53, 4.44, 35.84], [-10.54, 1.61, 35.86], [-3.24, 3.03, 34.56], [-11.84, 0.19, 34.56], [-1.53, 1.61, 33.28], [-10.53, 4.45, 33.24], [-0.08, 3.21, 31.89], [-3.02, 0.05, 31.95], [-10.52, 1.6, 30.66], [-1.55, 4.51, 30.55], [-11.91, 5.68, 29.26], [-3.04, 3.19, 29.26], [-10.54, 3.91, 28.04], [-2.15, 2.25, 27.35], [-11.95, 1.69, 27.87], [-9.74, 2.71, 45.1], [-7.8, 1.93, 43.76], [-4.19, 4.05, 43.46], [-6.07, 3.21, 42.39], [-8.98, 0.05, 42.39], [-4.57, 1.57, 41.08], [-7.51, 4.46, 41.02], [-6.23, 0.19, 39.72], [-8.85, 3.01, 39.78], [-4.53, 4.44, 38.47], [-7.53, 1.61, 38.44], [-9.04, 0.36, 37.16], [-6.03, 2.86, 37.15], [-7.53, 4.44, 35.84], [-4.53, 1.61, 35.86], [-9.24, 3.03, 34.56], [-5.83, 0.19, 34.56], [-7.54, 1.61, 33.28], [-4.52, 4.45, 33.24], [-5.99, 3.15, 31.99], [-9.03, 0.04, 32.02], [-4.51, 1.58, 30.61], [-7.52, 4.42, 30.79], [-6.35, 0.25, 29.49], [-8.77, 3.01, 29.49], [-5.21, 4.07, 28.35], [-7.98, 1.31, 28.13], [-5.92, 2.01, 27.11]], "largest_force_eV_per_A": 0.03}, "notes_on_the_results": {"warnings": ["The slab of BaTiO₃ carries a field, by which its levels are put 0.15 eV lower at the interface than in its middle. The values are less sure for that.", "BaTiO₃'s bare levels, and so the dipole, are those of its partly filled plane, and may be far from a real surface's. So may the line-up, where the crystals hardly bond.", "MgGeP₂'s bare levels, and so the dipole, are those of its partly filled plane, and may be far from a real surface's. So may the line-up, where the crystals hardly bond.", "The joined cell has next to no gap in r²SCAN, so the offsets depend on how the states there are filled.", "The joined cell has rearranged, moving an atom of P in MgGeP₂ by 1.6 Å, and another search could end elsewhere.", "Alone, the slab of MgGeP₂ has rearranged, moving an atom of P by 1.7 Å. Its bare levels are that slab's, and the work is measured against it.", "The joined cell is the search's own, and wasn't started again from the lower bare film, so it may not be the lowest. A lower one would have a higher work, and could have another line-up and dipole.", "The comparison with measurements had each search's own bare slabs and joined cell, so it doesn't test a work that is found this way."], "why_null": "Values of work_of_separation_J_per_m2 that aren't known to be sound are left out."}, "run_times": ["structure search with the learned potential PET-MAD and D3 (161 atoms): 395 s on 16 vCPUs (AMD EPYC).", "r²SCAN+rVV10 potentials and edges of a bulk crystal in our DFT code, 2 runs (5 to 8 atoms): 5 to 8 s each on 16 vCPUs (AMD EPYC, Intel Xeon).", "HSE06 band edges of a bulk crystal in our DFT code, 2 runs (5 to 8 atoms): 6 to 10 s each on 16 vCPUs (AMD EPYC).", "r²SCAN+rVV10 relaxation of a slab in our DFT code, 3 runs (56 to 161 atoms): 75 to 1,083 s each on 16 vCPUs (Intel Xeon).", "r²SCAN+rVV10 single point of a slab in our DFT code, 3 runs (56 to 161 atoms): 28 to 415 s each on 16 vCPUs (Intel Xeon).", "r²SCAN+rVV10 relaxation of the film that starts from the table's slab in our DFT code (56 atoms): 155 s on 16 vCPUs (Intel Xeon).", "r²SCAN+rVV10 single point of the film that starts from the table's slab in our DFT code (56 atoms): 165 s on 16 vCPUs (Intel Xeon).", "HSE06 band edges of BaTiO₃, at listed points and over the zone, in our DFT code (5 atoms): 9 s on 16 vCPUs (AMD EPYC).", "HSE06 band edges of MgGeP₂, at listed points and over the zone, in our DFT code (8 atoms): 14 s on 16 vCPUs (AMD EPYC)."]}